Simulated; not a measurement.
{"material": "Fd-3m LaNi₂(110) on Pnma Ca₂Ge(011)", "family": "metals on semiconductors and insulators", "design": {"substrate": "Ca2Ge", "film": "LaNi2", "fit": 1}, "method": "One abrupt interface between two stoichiometric slabs in vacuum, at 0 K, with the film strained to the substrate. Indices are on the axes of each space group's standard setting. Each crystal was relaxed beforehand in r²SCAN+rVV10 in VASP. The learned potential PET-MAD ranked its faces and endings, and with D3 chose the arrangement, and but for magnetic metals and some other magnets set the film's thinning and inner displacements and each slab's far face, which DFT holds as they are. r²SCAN+rVV10 in our DFT code (PAW, 480 eV, dipole correction) relaxed up to 6 Å on each side of the interface, and the same atoms of each slab alone, for up to three pairs of endings. The values are those of the pair with the highest work of separation less the cost of its two cuts, which is the potential's less what the bare slabs gain in DFT. Band edges are those of the unstrained bulk crystals in HSE06, plus any spin–orbit shift from r²SCAN in VASP, lined up by the atoms' potentials in each slab's middle, and followed to the interface along any field there.", "check_against_measurements": {"summary": "The barriers were compared with published measurements on 249 pairs, whatever face was measured and with a pair's two barriers related by its measured gap, and were 0.45 eV off for electrons and 0.53 for holes (root mean square), with the largest misses on wide gaps. Their differences between two substrates under one metal beat predicting none, though for electrons only narrowly without the gaps of over 5 eV, but those between two metals on one substrate didn't: they were 0.44 eV off against 0.38, though 70% of those measured at 0.2 eV or more had the right sign. The works were compared with those of 62 pairs, mostly from liquid drops on ceramics or glass and then raised by 28% (the median by which the solid metals' calculated surface energies exceed their liquids' measured surface tensions), and were 0.76 J/m² too high on average, most of all on nitrides, SiC and diamond, and their differences were worse than predicting none (1.04 against 0.54 J/m²). The dipole is unchecked. Where two metals' barriers were calculated to differ by 0.65 eV or more, the measured difference was typically a third of that, so a ranking of metals is the calculation's, and may not hold in real contacts. The 25 electron barriers that were calculated at 0.6 eV or less, with 1.5 eV or more for holes, were 0.5 eV too low on average. About a fifth of the library was added after this comparison: most of its magnets, ordered alloys and semimetals, every crystal of over 24 atoms, and those with Pr, Nd or a noble gas. Eleven electron barriers with those metals, seven of them Cr's, were then 0.77 eV off, or 0.43 without Cr on BN, which was 2.2 eV too low. Three more were stopped unfinished.", "properties": {"electron barrier": {"bar": "missed, with an error in a change of substrate of 0.63 eV, against a bar of 0.40 and 1.31 for predicting no change", "least_change_taken_as_resolved": "0.65 eV"}, "hole barrier": {"bar": "missed, with an error in a change of substrate of 0.80 eV, against a bar of 0.40 and 1.71 for predicting no change", "least_change_taken_as_resolved": "0.8 eV"}}, "failed": {"a barrier's change between two metals on one substrate": "an error of 0.44 eV, against a bar of 0.40 and 0.38 for predicting no change", "work of separation": "an error in a change of 1.04 J/m², against a bar of 0.45 and 0.54 for predicting no change"}}, "known_limit": "Against measurements of liquid metals on crystals with a gap, this method's works of separation did worse than predicting no change. They are those of ideal, clean faces, and can be many times the measured ones, above all on diamond, SiC and nitrides.", "warnings": ["Nothing tests how far the two crystals would react in time, or whether this interface could be grown. Other faces, endings or oxygen contents can give very different values."], "caution": "Some of these results are doubtful; see the notes after them.", "substrate": {"formula": "Ca2Ge", "space_group": "Pnma", "lattice_lengths_A": [7.615, 4.823, 8.999], "face": "(011)", "cells_in_the_ending": 1, "outer_planes_before_relaxing": "Ca₂, Ca₂Ge₂ at 1.1 Å, Ca₂Ge₂ at 2.5 Å", "on_the_relaxed_bare_face": "each element's outermost atom lies at a depth of 0.0 Å for Ca and 0.9 Å for Ge", "hse06_gap_eV": 0.69, "r2scan_rvv10_gap_without_spin_orbit_coupling_eV": 0.56, "spin_orbit_coupling_included": true, "bare_ionisation_energy_eV": 2.48, "bare_electron_affinity_eV": 1.79}, "film": {"formula": "LaNi2", "space_group": "Fd-3m", "lattice_lengths_A": [7.277, 7.277, 7.277], "face": "(110)", "cells_in_the_ending": 1, "outer_planes_before_relaxing": "Ni₂, La₂Ni₂ at 1.3 Å, Ni₂ at 2.6 Å", "on_the_relaxed_bare_face": "each element's outermost atom lies at a depth of 0.0 Å for La and 1.2 Å for Ni", "note": "The lattice lengths are the unstrained crystal's, and the bare levels the strained film's.", "bare_work_function_eV": 2.38}, "fit": "2 cells of LaNi₂(110) on 1 of Ca₂Ge(011), with [001] along [100], in 77.8 Å² and 132 atoms; the film is strained by +4.7% and −0.8% in the plane and −2.2% along its normal", "values": {"electron_barrier_eV": 0.64, "hole_barrier_eV": 0.05, "work_of_separation_J_per_m2": 1.5, "shortest_distance_across_A": 2.35, "interface_dipole_eV": -0.06}, "standard_errors": {"electron_barrier_eV": 0.2, "hole_barrier_eV": 0.2, "interface_dipole_eV": 0.2}, "definitions": {"electron_barrier_eV": "The substrate's conduction edge less the Fermi level.", "hole_barrier_eV": "The Fermi level less the substrate's valence edge.", "work_of_separation_J_per_m2": "The energy to part the interface into two relaxed slabs, with the film still strained.", "shortest_distance_across_A": "The shortest distance between an atom of the substrate and one of the film.", "interface_dipole_eV": "How far joining raises the film's levels against the substrate's, from where a common vacuum level puts them.", "standard_errors": "Rough allowances for tied endings, a field in a slab, charge in r²SCAN's bands or a semimetal's gap on the k-mesh. They aren't statistical, and leave out the method's own error."}, "search": ["the learned potential PET-MAD, with D3's dispersion, relaxed 32 placings of 2 pairs of endings, and has a work of separation of 1.72 J/m² for this one", "Ca₂Ge ends, before relaxing and in one cell of its face, in Ca₂, Ca₂Ge₂ at 1.1 Å, Ca₂Ge₂ at 2.5 Å", "LaNi₂ ends, before relaxing and in one cell of its face, in Ni₂, La₂Ni₂ at 1.3 Å, Ni₂ at 2.6 Å"], "other_endings": ["in the same DFT with LaNi₂ ending in La₂Ni₂, Ni₂ at 1.3 Å, La₂Ni₂ at 2.6 Å, which ranks 0.23 J/m² behind: electron barrier 0.34 eV, hole barrier 0.36 eV, dipole +0.61 eV and work of separation 1.39 J/m², with a bare work function of 2.73 eV for LaNi₂ and Ni–Ca nearest across (its joined cell's furthest atom, of La, moved 1.89 Å; less sure, for a rearranged joined cell and the start of a reaction or of mixing)"], "bonding": "shortest distance across 2.35 Å (Ni–Ge, the film's atom first); contacts within 1.17 times their covalent radii and 0.7 Å of both atoms' shortest: Ni–Ge 2.6 per nm² at 2.35–2.36 Å, Ni–Ca 19.3 per nm² at 2.67–3.49 Å, La–Ca 5.1 per nm² at 3.31–3.60 Å", "structure": {"cell_A": [[7.615, 0.0, 0.0], [0.0, 10.21, 0.0], [0.0, 0.0, 50.4]], "symbols": "Ca Ca Ca Ca Ge Ge Ge Ge Ca Ca Ca Ca Ca Ca Ca Ca Ge Ge Ge Ge Ca Ca Ca Ca Ca Ca Ca Ca Ge Ge Ge Ge Ca Ca Ca Ca Ca Ca Ca Ca Ge Ge Ge Ge Ca Ca Ca Ca Ca Ca Ca Ca Ge Ge Ge Ge Ca Ca Ca Ca Ca Ca Ca Ca Ge Ge Ge Ge Ca Ca Ca Ca La La Ni Ni Ni Ni La La Ni Ni Ni Ni La La Ni Ni Ni Ni La La Ni Ni Ni Ni La La Ni Ni Ni Ni La La Ni Ni Ni Ni La La Ni Ni Ni Ni La La Ni Ni Ni Ni La La Ni Ni Ni Ni La La Ni Ni Ni Ni", "substrate_atoms": 72, "positions_from_the_learned_potential_A": [[3.22, 3.78, 6.73], [0.57, 8.89, 6.74], [5.12, 6.64, 7.43], [6.3, 1.54, 7.43], [1.7, 1.37, 7.68], [2.11, 6.48, 7.68], [5.5, 4.05, 8.81], [5.92, 9.15, 8.82], [2.98, 9.11, 8.86], [0.83, 4.01, 8.86], [3.78, 2.02, 10.09], [0.03, 7.13, 10.09], [3.63, 5.88, 10.57], [0.18, 0.77, 10.57], [4.98, 8.99, 11.71], [6.44, 3.89, 11.71], [1.88, 3.68, 11.82], [1.93, 8.78, 11.82], [5.74, 6.45, 13.07], [5.68, 1.34, 13.07], [2.63, 1.13, 13.19], [1.17, 6.24, 13.19], [3.95, 4.22, 14.27], [7.47, 9.32, 14.27], [3.67, 8.19, 14.88], [0.14, 3.08, 14.88], [4.98, 1.06, 15.96], [6.44, 6.17, 15.96], [1.88, 5.95, 16.08], [1.93, 0.85, 16.08], [5.74, 8.73, 17.32], [5.68, 3.62, 17.32], [2.63, 3.41, 17.44], [1.17, 8.52, 17.44], [3.95, 6.5, 18.52], [7.47, 1.39, 18.52], [3.67, 0.25, 19.13], [0.14, 5.36, 19.13], [4.98, 3.34, 20.21], [6.44, 8.44, 20.21], [1.88, 8.23, 20.33], [1.93, 3.13, 20.33], [5.74, 0.8, 21.58], [5.68, 5.9, 21.58], [2.63, 5.69, 21.69], [1.17, 0.58, 21.69], [3.95, 8.77, 22.77], [7.47, 3.67, 22.77], [3.67, 2.53, 23.38], [0.14, 7.64, 23.38], [4.98, 5.62, 24.46], [6.44, 0.51, 24.46], [1.88, 0.3, 24.58], [1.93, 5.41, 24.58], [5.74, 3.07, 25.83], [5.68, 8.18, 25.83], [2.69, 7.95, 25.93], [1.18, 2.88, 25.81], [3.9, 0.75, 27.06], [7.42, 6.0, 27.13], [3.66, 4.97, 27.58], [0.04, 9.74, 27.55], [4.4, 7.94, 29.87], [6.74, 2.81, 28.62], [1.95, 2.63, 28.53], [1.84, 7.6, 28.7], [5.81, 5.19, 30.32], [5.99, 0.33, 30.32], [1.5, 0.56, 30.67], [1.42, 4.85, 30.55], [4.12, 2.66, 30.32], [0.13, 7.8, 30.95], [6.2, 7.82, 43.65], [3.6, 0.16, 43.67], [1.1, 1.42, 43.12], [1.1, 9.08, 43.13], [6.71, 0.15, 42.27], [3.12, 7.81, 42.28], [2.09, 0.15, 40.85], [0.13, 7.8, 40.85], [4.91, 9.08, 41.13], [4.91, 1.43, 41.13], [3.07, 7.81, 39.72], [6.76, 0.15, 39.72], [5.86, 7.81, 38.46], [3.97, 0.15, 38.46], [1.11, 1.43, 38.46], [1.11, 9.09, 38.46], [6.81, 0.15, 37.26], [3.02, 7.8, 37.24], [2.09, 0.18, 35.95], [0.18, 7.79, 35.99], [4.9, 9.1, 35.96], [4.93, 1.44, 35.91], [3.04, 7.81, 34.77], [6.75, 0.13, 34.8], [5.75, 7.79, 33.52], [3.97, 0.23, 33.17], [1.06, 1.32, 33.59], [1.11, 9.06, 33.56], [6.93, 10.16, 32.44], [2.84, 7.84, 32.43], [6.2, 2.71, 43.65], [3.6, 5.26, 43.67], [1.1, 6.53, 43.12], [1.1, 3.98, 43.13], [6.71, 5.25, 42.27], [3.12, 2.7, 42.28], [2.09, 5.25, 40.85], [0.13, 2.7, 40.85], [4.91, 3.98, 41.13], [4.91, 6.53, 41.13], [3.07, 2.7, 39.72], [6.76, 5.26, 39.72], [5.86, 2.7, 38.46], [3.97, 5.26, 38.46], [1.11, 6.53, 38.46], [1.11, 3.98, 38.46], [6.82, 5.26, 37.25], [3.01, 2.7, 37.27], [2.12, 5.22, 35.92], [0.06, 2.72, 35.91], [4.93, 3.97, 35.9], [4.9, 6.51, 35.95], [3.12, 2.69, 34.83], [6.74, 5.27, 34.78], [6.45, 2.71, 32.76], [3.9, 5.19, 33.08], [1.1, 6.55, 33.53], [1.05, 4.09, 33.55], [6.92, 5.43, 32.4], [2.7, 2.7, 32.56]], "relaxed_positions_A": [[3.22, 3.78, 6.73], [0.57, 8.89, 6.74], [5.12, 6.64, 7.43], [6.3, 1.54, 7.43], [1.7, 1.37, 7.68], [2.11, 6.48, 7.68], [5.5, 4.05, 8.81], [5.92, 9.15, 8.82], [2.98, 9.11, 8.86], [0.83, 4.01, 8.86], [3.78, 2.02, 10.09], [0.03, 7.13, 10.09], [3.63, 5.88, 10.57], [0.18, 0.77, 10.57], [4.98, 8.99, 11.71], [6.44, 3.89, 11.71], [1.88, 3.68, 11.82], [1.93, 8.78, 11.82], [5.74, 6.45, 13.07], [5.68, 1.34, 13.07], [2.63, 1.13, 13.19], [1.17, 6.24, 13.19], [3.95, 4.22, 14.27], [7.47, 9.32, 14.27], [3.67, 8.19, 14.88], [0.14, 3.08, 14.88], [4.98, 1.06, 15.96], [6.44, 6.17, 15.96], [1.88, 5.95, 16.08], [1.93, 0.85, 16.08], [5.74, 8.73, 17.32], [5.68, 3.62, 17.32], [2.63, 3.41, 17.44], [1.17, 8.52, 17.44], [3.95, 6.5, 18.52], [7.47, 1.39, 18.52], [3.67, 0.25, 19.13], [0.14, 5.36, 19.13], [4.98, 3.34, 20.21], [6.44, 8.44, 20.21], [1.88, 8.23, 20.33], [1.93, 3.13, 20.33], [5.74, 0.8, 21.58], [5.68, 5.9, 21.58], [2.63, 5.69, 21.69], [1.17, 0.58, 21.69], [3.95, 8.77, 22.77], [7.47, 3.67, 22.77], [3.67, 2.53, 23.38], [0.14, 7.64, 23.38], [4.98, 5.62, 24.46], [6.44, 0.51, 24.46], [1.88, 0.3, 24.58], [1.93, 5.41, 24.58], [5.74, 3.07, 25.83], [5.68, 8.18, 25.83], [2.7, 7.95, 25.91], [1.17, 2.87, 25.81], [3.89, 0.77, 27.01], [7.4, 5.99, 27.12], [3.62, 4.95, 27.52], [0.05, 9.71, 27.56], [4.4, 7.94, 29.8], [6.75, 2.79, 28.63], [1.96, 2.61, 28.54], [1.83, 7.55, 28.67], [5.85, 5.21, 30.35], [6.04, 0.29, 30.34], [1.55, 0.55, 30.68], [1.48, 4.86, 30.54], [4.13, 2.65, 30.33], [0.14, 7.8, 30.96], [6.18, 7.82, 43.72], [3.57, 0.15, 43.74], [1.08, 1.42, 43.19], [1.08, 9.08, 43.19], [6.68, 0.14, 42.34], [3.09, 7.8, 42.34], [2.06, 0.14, 40.92], [0.1, 7.8, 40.92], [4.89, 9.08, 41.2], [4.89, 1.43, 41.2], [3.05, 7.8, 39.79], [6.73, 0.15, 39.79], [5.84, 7.81, 38.53], [3.94, 0.15, 38.53], [1.08, 1.42, 38.52], [1.08, 9.08, 38.53], [6.81, 0.15, 37.3], [2.98, 7.8, 37.28], [2.1, 0.16, 35.99], [0.13, 7.8, 36.02], [4.89, 9.1, 36.03], [4.89, 1.43, 35.98], [3.01, 7.8, 34.82], [6.76, 0.13, 34.85], [5.7, 7.79, 33.54], [4.02, 0.26, 33.22], [1.08, 1.3, 33.64], [1.12, 9.06, 33.6], [6.97, 10.2, 32.47], [2.85, 7.85, 32.47], [6.18, 2.71, 43.72], [3.57, 5.26, 43.74], [1.08, 6.53, 43.19], [1.08, 3.97, 43.19], [6.68, 5.25, 42.34], [3.09, 2.7, 42.34], [2.06, 5.25, 40.92], [0.1, 2.7, 40.92], [4.89, 3.98, 41.2], [4.89, 6.53, 41.2], [3.05, 2.7, 39.79], [6.73, 5.25, 39.79], [5.84, 2.7, 38.53], [3.94, 5.25, 38.53], [1.08, 6.53, 38.52], [1.08, 3.98, 38.53], [6.81, 5.25, 37.29], [2.97, 2.7, 37.29], [2.12, 5.23, 35.97], [-0.01, 2.71, 35.94], [4.89, 3.98, 35.96], [4.89, 6.51, 36.02], [3.07, 2.7, 34.85], [6.75, 5.27, 34.82], [6.52, 2.72, 32.69], [3.95, 5.16, 33.14], [1.12, 6.56, 33.57], [1.06, 4.12, 33.58], [6.95, 5.42, 32.43], [2.66, 2.7, 32.56]], "largest_force_eV_per_A": 0.045}, "notes_on_the_results": {"warnings": ["The Fermi level has reached r²SCAN's own valence band, whose carriers hold it back, so the barriers are less sure. The edges are read just behind the relaxed atoms.", "The joined cell has rearranged, moving an atom of Ca in Ca₂Ge by 1.3 Å, and another search could end elsewhere.", "Alone, the slab of LaNi₂ has rearranged, moving an atom of La by 2.9 Å. Its bare levels are that slab's, and the work is measured against it."]}, "run_times": ["structure search with the learned potential PET-MAD and D3 (132 atoms): 338 s on 16 vCPUs (AMD EPYC).", "r²SCAN+rVV10 potentials and edges of a bulk crystal in our DFT code (12 atoms): 6 s on 16 vCPUs (AMD EPYC).", "HSE06 band edges of a bulk crystal in our DFT code (12 atoms): 10 s on 16 vCPUs (AMD EPYC).", "r²SCAN+rVV10 relaxation of a slab in our DFT code (132 atoms): 6,604 s on 16 vCPUs (Intel Xeon).", "r²SCAN+rVV10 single point of a slab in our DFT code (132 atoms): 777 s on 60 vCPUs (AMD EPYC).", "r²SCAN+rVV10 relaxation of a slab in our DFT code, 3 runs (60 to 132 atoms): 63 to 476 s each on 16 vCPUs (AMD EPYC, Intel Xeon).", "r²SCAN+rVV10 single point of a slab in our DFT code, 2 runs (60 to 72 atoms): 89 to 115 s each on 16 vCPUs (AMD EPYC, Intel Xeon).", "r²SCAN+rVV10 relaxation of a slab in our DFT code (60 atoms): 355 s on 16 vCPUs (Intel Xeon).", "r²SCAN+rVV10 single point of a slab in our DFT code (60 atoms): 887 s on 16 vCPUs (Intel Xeon).", "r²SCAN+rVV10 single point of a slab in our DFT code (132 atoms): 373 s on 60 vCPUs (AMD EPYC)."]}